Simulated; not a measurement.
{"material": "P6₃/mmc Pt₂Si₃(10-10) on Fm-3m AgCl(100)", "family": "metals on semiconductors and insulators", "design": {"substrate": "AgCl", "film": "Pt2Si3", "fit": 1}, "method": "One abrupt interface between two stoichiometric slabs in vacuum, at 0 K, with the film strained to the substrate. Indices are on the axes of each space group's standard setting. Each crystal was relaxed beforehand in r²SCAN+rVV10 in VASP. The learned potential PET-MAD ranked its faces and endings, and with D3 chose the arrangement, and but for magnetic metals and some other magnets set the film's thinning and inner displacements and each slab's far face, which DFT holds as they are. r²SCAN+rVV10 in our DFT code (PAW, 480 eV, dipole correction) relaxed up to 6 Å on each side of the interface, and the same atoms of each slab alone, for up to three pairs of endings. The values are those of the pair with the highest work of separation less the cost of its two cuts, which is the potential's less what the bare slabs gain in DFT. Band edges are those of the unstrained bulk crystals in HSE06, plus any spin–orbit shift from r²SCAN in VASP, lined up by the atoms' potentials in each slab's middle, and followed to the interface along any field there.", "check_against_measurements": {"summary": "The barriers were compared with published measurements on 249 pairs, whatever face was measured and with a pair's two barriers related by its measured gap, and were 0.45 eV off for electrons and 0.53 for holes (root mean square), with the largest misses on wide gaps. Their differences between two substrates under one metal beat predicting none, though for electrons only narrowly without the gaps of over 5 eV, but those between two metals on one substrate didn't: they were 0.44 eV off against 0.38, though 70% of those measured at 0.2 eV or more had the right sign. The works were compared with those of 62 pairs, mostly from liquid drops on ceramics or glass and then raised by 28% (the median by which the solid metals' calculated surface energies exceed their liquids' measured surface tensions), and were 0.76 J/m² too high on average, most of all on nitrides, SiC and diamond, and their differences were worse than predicting none (1.04 against 0.54 J/m²). The dipole is unchecked. Where two metals' barriers were calculated to differ by 0.65 eV or more, the measured difference was typically a third of that, so a ranking of metals is the calculation's, and may not hold in real contacts. The 25 electron barriers that were calculated at 0.6 eV or less, with 1.5 eV or more for holes, were 0.5 eV too low on average. About a fifth of the library was added after this comparison: most of its magnets, ordered alloys and semimetals, every crystal of over 24 atoms, and those with Pr, Nd or a noble gas. Eleven electron barriers with those metals, seven of them Cr's, were then 0.77 eV off, or 0.43 without Cr on BN, which was 2.2 eV too low. Three more were stopped unfinished.", "properties": {"electron barrier": {"bar": "missed, with an error in a change of substrate of 0.63 eV, against a bar of 0.40 and 1.31 for predicting no change", "least_change_taken_as_resolved": "0.65 eV"}, "hole barrier": {"bar": "missed, with an error in a change of substrate of 0.80 eV, against a bar of 0.40 and 1.71 for predicting no change", "least_change_taken_as_resolved": "0.8 eV"}}, "failed": {"a barrier's change between two metals on one substrate": "an error of 0.44 eV, against a bar of 0.40 and 0.38 for predicting no change", "work of separation": "an error in a change of 1.04 J/m², against a bar of 0.45 and 0.54 for predicting no change"}}, "known_limit": "Against measurements of liquid metals on crystals with a gap, this method's works of separation did worse than predicting no change. They are those of ideal, clean faces, and can be many times the measured ones, above all on diamond, SiC and nitrides. Our DFT code often warns that a k-mesh, which is shifted off Γ, lacks the crystal's symmetry. For 107 bulk crystals with that warning, the HSE06 gaps were within 0.1 eV of VASP's. Its effect on the slabs is untested.", "warnings": ["Nothing tests how far the two crystals would react in time, or whether this interface could be grown. Other faces, endings or oxygen contents can give very different values."], "caution": "Some of these results are doubtful; see the notes after them.", "substrate": {"formula": "AgCl", "space_group": "Fm-3m", "lattice_lengths_A": [5.502, 5.502, 5.502], "face": "(100)", "cells_in_the_ending": 1, "outer_planes_before_relaxing": "AgCl, AgCl at 2.8 Å", "on_the_relaxed_bare_face": "each element's outermost atom lies at a depth of 0.0 Å for Cl and 0.3 Å for Ag", "hse06_gap_eV": 2.36, "r2scan_rvv10_gap_without_spin_orbit_coupling_eV": 1.42, "spin_orbit_coupling_included": true, "bare_ionisation_energy_eV": 6.36, "bare_electron_affinity_eV": 4.0}, "film": {"formula": "Pt2Si3", "space_group": "P6_3/mmc", "lattice_lengths_A": [3.903, 3.903, 12.003], "face": "(10-10)", "cells_in_the_ending": 1, "outer_planes_before_relaxing": "Si, Pt₂Si₂ at 1.1 Å, Pt₂Si₂ at 2.3 Å (the cut goes through a plane of Si₂, and leaves it partly filled, with Si)", "on_the_relaxed_bare_face": "each element's outermost atom lies at a depth of 0.0 Å for Si and 0.8 Å for Pt", "note": "The lattice lengths are the unstrained crystal's, and the bare levels the strained film's.", "bare_work_function_eV": 4.94}, "fit": "1 cell of Pt₂Si₃(10-10) on 3 of AgCl(100), with [1-210] along [011], in 45.4 Å² and 88 atoms; the film is strained by −0.3% and −2.8% in the plane and +1.9% along its normal", "values": {"electron_barrier_eV": 1.59, "hole_barrier_eV": 0.77, "work_of_separation_J_per_m2": 1.26, "shortest_distance_across_A": 2.12, "interface_dipole_eV": -0.65}, "standard_errors": {}, "definitions": {"electron_barrier_eV": "The substrate's conduction edge less the Fermi level.", "hole_barrier_eV": "The Fermi level less the substrate's valence edge.", "work_of_separation_J_per_m2": "The energy to part the interface into two relaxed slabs, with the film still strained.", "shortest_distance_across_A": "The shortest distance between an atom of the substrate and one of the film.", "interface_dipole_eV": "How far joining raises the film's levels against the substrate's, from where a common vacuum level puts them."}, "search": ["the learned potential PET-MAD, with D3's dispersion, relaxed 32 placings, and has a work of separation of 1.21 J/m² for this one", "AgCl ends, before relaxing and in one cell of its face, in AgCl, AgCl at 2.8 Å", "Pt₂Si₃ ends, before relaxing and in one cell of its face, in Si, Pt₂Si₂ at 1.1 Å, Pt₂Si₂ at 2.3 Å (the cut goes through a plane of Si₂, and leaves it partly filled, with Si)"], "other_endings": [], "bonding": "shortest distance across 2.12 Å (Si–Cl, the film's atom first); contacts within 1.17 times their covalent radii and 0.7 Å of both atoms' shortest: Si–Cl 2.2 per nm² at 2.12 Å, Si–Ag 8.8 per nm² at 2.53–2.93 Å, Pt–Ag 8.8 per nm² at 2.78–2.85 Å", "structure": {"cell_A": [[3.891, 0.0, 0.0], [0.0, 11.672, 0.0], [0.0, 0.0, 48.0]], "symbols": "Ag Cl Ag Cl Ag Cl Ag Cl Ag Cl Ag Cl Ag Cl Ag Cl Ag Cl Ag Cl Ag Cl Ag Cl Ag Cl Ag Cl Ag Cl Ag Cl Ag Cl Ag Cl Ag Cl Ag Cl Ag Cl Ag Cl Ag Cl Ag Cl Si Pt Pt Si Si Pt Pt Si Si Si Si Pt Pt Si Si Pt Pt Si Si Si Si Pt Pt Si Si Pt Pt Si Si Si Si Pt Pt Si Si Pt Pt Si Si Si", "substrate_atoms": 48, "positions_from_the_learned_potential_A": [[1.95, 1.97, 6.87], [0.01, 0.03, 6.66], [0.02, 0.02, 9.44], [1.97, 1.97, 9.57], [1.95, 1.95, 12.29], [0.0, 0.0, 12.29], [0.0, 0.0, 15.04], [1.95, 1.95, 15.04], [1.95, 1.95, 17.79], [0.0, 0.0, 17.79], [0.0, 0.0, 20.54], [1.95, 1.95, 20.54], [1.93, 1.96, 23.29], [3.87, 11.63, 23.39], [3.85, 0.67, 26.81], [1.92, 2.11, 25.94], [1.95, 5.86, 6.87], [0.01, 3.92, 6.66], [0.02, 3.91, 9.44], [1.97, 5.86, 9.57], [1.95, 5.84, 12.29], [0.0, 3.89, 12.29], [0.0, 3.89, 15.04], [1.95, 5.84, 15.04], [1.95, 5.84, 17.79], [0.0, 3.89, 17.79], [0.0, 3.89, 20.54], [1.95, 5.84, 20.54], [1.93, 5.82, 23.28], [3.88, 3.89, 23.18], [1.49, 3.9, 27.89], [1.94, 5.64, 25.92], [1.95, 9.75, 6.87], [0.01, 7.81, 6.66], [0.02, 7.8, 9.44], [1.97, 9.75, 9.57], [1.95, 9.73, 12.29], [0.0, 7.78, 12.29], [0.0, 7.78, 15.04], [1.95, 9.73, 15.04], [1.95, 9.73, 17.79], [0.0, 7.78, 17.79], [0.0, 7.78, 20.54], [1.95, 9.73, 20.54], [1.93, 9.72, 23.3], [3.87, 7.82, 23.36], [3.88, 7.05, 26.84], [1.97, 9.64, 26.13], [1.96, 3.89, 41.34], [0.02, 2.55, 40.59], [0.02, 5.23, 40.62], [0.02, 7.59, 40.53], [0.02, 0.2, 40.53], [1.96, 11.05, 39.42], [1.96, 8.39, 39.42], [1.96, 6.02, 39.45], [1.96, 1.76, 39.43], [0.03, 3.87, 38.32], [0.02, 9.72, 38.34], [1.97, 2.54, 37.17], [1.97, 5.2, 37.2], [1.97, 7.59, 37.18], [1.97, 0.16, 37.18], [0.02, 11.04, 36.02], [0.03, 8.37, 36.02], [0.02, 6.0, 36.03], [0.02, 1.74, 36.02], [1.97, 3.87, 34.92], [1.97, 9.7, 34.86], [0.03, 2.53, 33.75], [0.02, 5.19, 33.77], [0.03, 7.56, 33.76], [0.03, 0.16, 33.75], [1.97, 11.02, 32.59], [1.98, 8.37, 32.61], [1.97, 5.98, 32.6], [1.97, 1.74, 32.58], [0.02, 3.86, 31.48], [0.03, 9.71, 31.44], [1.96, 2.53, 30.34], [1.97, 5.18, 30.37], [1.97, 7.54, 30.35], [1.96, 0.18, 30.33], [0.02, 11.03, 29.22], [0.02, 8.36, 29.26], [0.02, 5.99, 29.2], [0.02, 1.72, 29.19], [1.97, 9.7, 28.31]], "relaxed_positions_A": [[1.95, 1.97, 6.87], [0.01, 0.03, 6.66], [0.02, 0.02, 9.44], [1.97, 1.97, 9.57], [1.95, 1.95, 12.29], [0.0, 0.0, 12.29], [0.0, 0.0, 15.04], [1.95, 1.95, 15.04], [1.95, 1.95, 17.79], [0.0, 0.0, 17.79], [0.0, 0.0, 20.54], [1.95, 1.95, 20.54], [1.93, 1.95, 23.23], [3.87, 11.61, 23.49], [3.84, 0.69, 26.78], [1.91, 2.12, 25.88], [1.95, 5.86, 6.87], [0.01, 3.92, 6.66], [0.02, 3.91, 9.44], [1.97, 5.86, 9.57], [1.95, 5.84, 12.29], [0.0, 3.89, 12.29], [0.0, 3.89, 15.04], [1.95, 5.84, 15.04], [1.95, 5.84, 17.79], [0.0, 3.89, 17.79], [0.0, 3.89, 20.54], [1.95, 5.84, 20.54], [1.93, 5.83, 23.22], [3.87, 3.88, 23.19], [1.56, 3.88, 27.84], [1.91, 5.63, 25.86], [1.95, 9.75, 6.87], [0.01, 7.81, 6.66], [0.02, 7.8, 9.44], [1.97, 9.75, 9.57], [1.95, 9.73, 12.29], [0.0, 7.78, 12.29], [0.0, 7.78, 15.04], [1.95, 9.73, 15.04], [1.95, 9.73, 17.79], [0.0, 7.78, 17.79], [0.0, 7.78, 20.54], [1.95, 9.73, 20.54], [1.93, 9.73, 23.25], [3.88, 7.83, 23.43], [3.85, 7.01, 26.82], [1.98, 9.65, 26.13], [1.97, 3.89, 41.34], [0.02, 2.55, 40.59], [0.02, 5.24, 40.62], [0.02, 7.59, 40.53], [0.02, 0.2, 40.53], [1.97, 11.05, 39.42], [1.97, 8.39, 39.42], [1.96, 6.02, 39.46], [1.96, 1.76, 39.44], [0.03, 3.87, 38.32], [0.02, 9.72, 38.34], [1.97, 2.54, 37.17], [1.97, 5.2, 37.2], [1.97, 7.59, 37.18], [1.97, 0.16, 37.18], [0.02, 11.04, 36.03], [0.03, 8.37, 36.02], [0.02, 6.0, 36.03], [0.02, 1.74, 36.02], [1.97, 3.87, 34.92], [1.97, 9.7, 34.86], [0.02, 2.54, 33.72], [0.02, 5.19, 33.75], [0.02, 7.56, 33.77], [0.02, 0.18, 33.77], [1.96, 11.02, 32.61], [1.97, 8.38, 32.62], [1.97, 6.0, 32.57], [1.97, 1.73, 32.55], [0.03, 3.85, 31.42], [0.02, 9.71, 31.39], [1.97, 2.54, 30.32], [1.97, 5.17, 30.35], [1.97, 7.52, 30.35], [1.97, 0.19, 30.34], [0.02, 11.02, 29.22], [0.02, 8.36, 29.25], [0.03, 5.98, 29.13], [0.02, 1.73, 29.1], [1.97, 9.69, 28.25]], "largest_force_eV_per_A": 0.013}, "notes_on_the_results": {"warnings": ["The joined cell has rearranged, moving an atom of Ag in AgCl by 2.4 Å, and another search could end elsewhere.", "The crystals have begun to react or mix, and the values include that. These atoms have lost at least half of their shortest bonds to their own crystal, and are bonded to the other: 1 Ag of AgCl (from Cl to Pt)."]}, "run_times": ["structure search with the learned potential PET-MAD and D3 (88 atoms): 166 s on 16 vCPUs (AMD EPYC).", "r²SCAN+rVV10 potentials and edges of a bulk crystal in our DFT code (2 atoms): 7 s on 16 vCPUs (Intel Xeon).", "HSE06 band edges of a bulk crystal in our DFT code (2 atoms): 9 s on 16 vCPUs (Intel Xeon).", "r²SCAN+rVV10 relaxation of a slab in our DFT code, 3 runs (40 to 88 atoms): 40 to 374 s each on 16 vCPUs (AMD EPYC, Intel Xeon).", "r²SCAN+rVV10 single point of a slab in our DFT code, 3 runs (40 to 88 atoms): 56 to 381 s each on 16 vCPUs (Intel Xeon)."]}